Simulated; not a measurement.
{"title": "Cd dissolved in NbO-type WN", "series": ["Cd in conducting nitrides, between the sites", "Cd in conducting nitrides, on a metal's site", "Cd in conducting nitrides, on a non-metal's site", "Guests in NbO-type WN, between the sites", "Guests in NbO-type WN, on the N site", "Guests in NbO-type WN, on the W site"], "method": "Plane-wave PAW DFT in our DFT code, in a neutral periodic cell of the ideal crystal, of fixed size, at 0 K, with no zero-point energy or spin–orbit coupling. The learned potentials PET-MAD-S 1.6 and PET-OMat-S 1.0 proposed starting structures, and give none of the values. r²SCAN relaxed them with quicker settings: a 2×2×2 k-mesh, a smearing of 0.2 eV, coarser grids, larger cores for a host's late metals, and plane waves that fade out around 390 eV. r²SCAN's energies are single points at those structures, on a 6×6×6 mesh (interpolated from a coarser one) with that cutoff at 510 eV and a search for lower electronic and magnetic states, and are extrapolated from a smearing of 0.1 eV to none. PBEsol, RPBE and optB86b-vdW gave single points on the coarse mesh, with spin only where r²SCAN has moments and with those structures stretched to each one's own lattice, and take r²SCAN's correction for the mesh.", "definitions": "A solution energy is that of putting one guest atom in the crystal, and is positive where that costs energy. The guest comes from hexagonal close-packed Cd. A removed host atom goes to a reservoir at either of two limits. Each is where the host meets that pure element (body-centred cubic W; N₂ gas) or, if that comes first, where the other element's vacancies cost nothing. Each method has its own limits, which are named as in r²SCAN. These are outer bounds, which ignore antisites, the host's other compounds and any that the guest would form. A relaxation volume is by how much the defect would swell a free crystal, from the cell's pressure. The strain energy is roughly what that swelling would take off the solution energy, and hasn't been taken off. A route's highest saddle includes the making of any vacancy, and so is its activation energy in equilibrium, along its easiest direction. Routes and sites that aren't listed aren't compared, and may be lower.", "known_errors": "These solution energies haven't been checked against measurements. Interstitials' barriers in compounds haven't been checked against measurements. In tests, a final mesh 1.6 times as dense moved 9 solution energies by 0.03 eV on average (0.9% of their size, and 0.06 eV at most). Cells of twice the size moved 15 solution energies by 0.05 eV on average (1.4% of their size, and 0.19 eV at most). VASP in our DFT code's place moved 9 solution energies by 0.01 eV on average (0.3% of their size, and 0.03 eV at most).", "host": {"name": "NbO-type WN", "structure": "NbO type, which is rock salt with ordered vacancies on a quarter of both sites", "space_group": "Pm-3m (221)", "r²SCAN lattice constants, Å": [4.101, 4.101, 4.101], "r²SCAN bulk modulus, GPa": 371, "supercell": "96 sites, at least 11.6 Å from their images", "formation energy, eV per atom": {"r²SCAN": -0.48, "PBEsol": -0.55, "RPBE": -0.24, "optB86b-vdW": -0.54}, "r²SCAN mean Bader charges, e": {"W": 1.51, "N": -1.51}, "r²SCAN chemical potentials, in eV from the pure elements'": {"W-rich": {"W": 0.0, "N": -0.96}, "N-rich": {"W": -0.96, "N": 0.0}}}, "sites": {"on the W site": {"solution energy, eV": {"against pure W": {"r²SCAN": 4.25, "PBEsol": 4.35, "RPBE": 4.24, "optB86b-vdW": 4.27}, "W-rich": {"r²SCAN": 4.25, "PBEsol": 4.35, "RPBE": 4.24, "optB86b-vdW": 4.27}, "N-rich": {"r²SCAN": 3.29, "PBEsol": 3.26, "RPBE": 3.77, "optB86b-vdW": 3.19}}, "agreement": "r²SCAN, PBEsol, RPBE and optB86b-vdW put its value against pure W from 4.24 to 4.35 eV, a spread of 3% of r²SCAN's value.", "in r²SCAN": {"guest's nearest atoms' distances, Å": {"N": [2.18, 2.18, 2.19, 2.19]}, "guest's Bader charge, e": 0.85, "guest's Bader volume, Å³": 12.6, "guest's moment, μB": 0.0, "relaxation volume, Å³": 4.6, "those distances in the perfect crystal, Å": {"N": [2.05, 2.05, 2.05, 2.05]}, "guest's distance from the site, Å": 0.0, "largest move of a host atom, Å": 0.14, "strain energy of the fixed cell, eV": 0.02, "atoms around the guest (x y z from it, Å)": "N 2.18 0.00 0.00; N -2.18 0.00 0.00; N 0.00 0.00 -2.19; N 0.00 0.00 2.19; W -2.12 2.01 0.00; W 2.12 -2.02 0.00; W -2.12 -2.02 0.00; W 2.12 2.02 0.00; W 0.00 2.02 -2.12; W 0.00 2.02 2.12; W 0.00 -2.03 -2.12; W 0.00 -2.03 2.12"}}, "on the N site": {"solution energy, eV": {"against pure N": {"r²SCAN": 5.6, "PBEsol": 5.54, "RPBE": 5.17, "optB86b-vdW": 5.59}, "W-rich": {"r²SCAN": 4.64, "PBEsol": 4.44, "RPBE": 4.7, "optB86b-vdW": 4.5}, "N-rich": {"r²SCAN": 5.6, "PBEsol": 5.54, "RPBE": 5.17, "optB86b-vdW": 5.59}}, "agreement": "r²SCAN, PBEsol, RPBE and optB86b-vdW put its value against pure N from 5.17 to 5.60 eV, a spread of 8% of r²SCAN's value.", "in r²SCAN": {"guest's nearest atoms' distances, Å": {"N": [2.26, 2.26, 2.26, 2.26, 2.72], "W": [2.67, 2.67, 2.67, 2.67]}, "guest's Bader charge, e": 0.36, "guest's Bader volume, Å³": 13.8, "guest's moment, μB": 0.0, "relaxation volume, Å³": 12.1, "those distances in the perfect crystal, Å": {"W": [2.05, 2.05, 2.05, 2.05]}, "guest's distance from the site, Å": 1.35, "largest move of a host atom, Å": 0.23, "strain energy of the fixed cell, eV": 0.15, "atoms around the guest (x y z from it, Å)": "N 2.14 0.00 -0.71; N 0.00 -2.14 -0.71; N 0.00 2.14 -0.71; N -2.14 0.00 -0.71; W 0.00 -2.27 1.42; W 0.00 2.27 1.42; W -2.27 0.00 1.42; W 2.27 0.00 1.42; N 0.00 0.00 -2.72; W -2.10 2.10 -0.68; W 2.10 2.10 -0.68; W 2.10 -2.10 -0.68; W -2.10 -2.10 -0.68; W -2.07 0.00 -2.77; W 0.00 2.07 -2.77; W 2.07 0.00 -2.77; W 0.00 -2.07 -2.77"}}, "added, as an interstitial": {"solution energy, eV": {"r²SCAN": 4.74, "PBEsol": 4.4, "RPBE": 4.82, "optB86b-vdW": 4.47}, "agreement": "r²SCAN, PBEsol, RPBE and optB86b-vdW put it from 4.40 to 4.82 eV, a spread of 9% of r²SCAN's value.", "in r²SCAN": {"form": "The guest is on a site of W, 0.05 Å from its centre. An atom of W (3.2 Å from the guest) lies off the sites, 2.12 Å from an atom of N.", "guest's nearest atoms' distances, Å": {"N": [2.16, 2.16, 2.21, 2.22]}, "guest's Bader charge, e": 0.85, "guest's Bader volume, Å³": 12.5, "guest's moment, μB": 0.0, "relaxation volume, Å³": 13.3, "atoms around the guest (x y z from it, Å)": "N 0.00 -2.16 -0.05; N 0.00 0.06 2.16; N 0.00 2.20 -0.14; N 0.00 0.15 -2.22; W 2.00 -2.07 -0.03; W -2.00 -2.07 -0.03; W 2.02 0.03 2.07; W -2.02 0.03 2.07; W 2.10 -0.02 -2.15; W -2.10 -0.02 -2.15; W 2.11 2.15 0.01; W -2.11 2.15 0.01; W 0.00 2.30 -2.26", "strain energy of the fixed cell, eV": 0.19}}}, "compared": {"W-rich": {"lowest of these sites": {"r²SCAN": "W site", "PBEsol": "W site", "RPBE": "W site", "optB86b-vdW": "W site"}, "each route's highest saddle over the guest on its lowest site, eV": {"as an interstitial": {"r²SCAN": 5.27, "PBEsol": 4.96, "RPBE": 5.14, "optB86b-vdW": 4.88}}}, "N-rich": {"lowest of these sites": {"r²SCAN": "W site", "PBEsol": "W site", "RPBE": "W site", "optB86b-vdW": "W site"}, "each route's highest saddle over the guest on its lowest site, eV": {"as an interstitial": {"r²SCAN": 6.23, "PBEsol": 6.06, "RPBE": 5.61, "optB86b-vdW": 5.96}}}}, "run_times": ["r²SCAN relaxation of the perfect supercell, in our DFT code (96 atoms): 46 s on 16 vCPUs (AMD EPYC).", "r²SCAN single points at the full cutoff, on the fine mesh with a search for lower electronic states, and on the coarse mesh, in our DFT code (96 atoms): 579 s on 16 vCPUs (AMD EPYC).", "single points in PBEsol, RPBE, optB86b-vdW, in our DFT code (96 atoms): 85 s on 8 vCPUs (AMD EPYC).", "relaxations of a reference crystal or molecule in each functional, in our DFT code, 8 runs (1 to 6 atoms): 8 to 19 s each on 8 vCPUs (AMD EPYC).", "a search for single sites' forms with the learned potential PET-OMat-S 1.0, which only proposes structures, 2 runs (96 atoms): 64 to 75 s each on 4 vCPUs (AMD EPYC).", "r²SCAN relaxations of one site, in our DFT code, 2 runs (96 atoms): 54 to 56 s each on 8 vCPUs (AMD EPYC 9755).", "r²SCAN single points at the full cutoff, on the fine mesh with a search for lower electronic states, and on the coarse mesh, in our DFT code, 5 runs (96 to 97 atoms): 34 to 35 s each on one H100.", "single points in PBEsol, RPBE, optB86b-vdW, in our DFT code, 3 runs (96 to 97 atoms): 10 to 19 s each on one H100.", "a search for forms and paths with the learned potential PET-OMat-S 1.0, which only proposes structures, 2 runs (97 atoms): 1,246 to 1,341 s each on 8 vCPUs (AMD EPYC).", "a stretch of the search for the lowest path, which is many r²SCAN relaxations and elastic bands, in our DFT code, 2 runs (97 atoms): 100 to 171 s each on one H100.", "a search for forms and paths with the learned potential PET-MAD-S 1.6, which only proposes structures (97 atoms): 3,237 s on 8 vCPUs (Intel Xeon)."]}